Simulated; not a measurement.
{"formula": "Ni3C", "space_group": "P6_322", "property": "orbital make-up of the electronic states", "method": {"name": "r²SCAN, with Löwdin's projections of the states", "program": "our DFT code", "known_error": "In our tests on 61 crystals, our DFT code and VASP agreed within 0.05 eV on a centre and 1 point on a share nine times in ten, but another choice of orbitals often changes a share by 10 to 60% of itself, and typically moves a centre by 0.1 eV, or by 0.3 for an early metal's d and 0.7 for a metal's p."}, "notes": ["Our DFT code projects the states on free atoms' orbitals, made orthogonal by Löwdin's method, and our own script averages over energy, so counts and shares are approximate.", "A shell's centre is the mean energy of the middle 80% of its filled states, over all its element's atoms, and its marks are the means around their 10% and 90% points. Its count includes its share of the bonds, so a formally empty shell has one too.", "Energies are from the Fermi level, and states are counted down to −12 eV, or −17 for C 2p. A shell may have gaps between its marks, so its centre is a mean and needn't be a level. Weight in a distant band can pull a mark far out, and the centre too.", "Densities of states are of both spins, and are converged to about 5%, except beside narrow peaks and in dips. Those at the Fermi level are averaged over about 0.1 eV, so beside a steep edge they take in its tail.", "The rest of the states lies in shells that aren't named, such as most elements' outer s, or in no orbital, as between the atoms. Most metals' empty p shells aren't projected on, so their neighbours' counts and shares take in part of that weight."], "values": {"filled_shells": {"Ni 3d": {"electrons_per_atom": 8.7, "centre_eV": -2.12, "lower_mark_eV": -4.5, "upper_mark_eV": -0.7}, "C 2p": {"electrons_per_atom": 3.5, "centre_eV": -6.01, "lower_mark_eV": -7.4, "upper_mark_eV": -3.1}}, "states_at_the_fermi_level_per_eV_per_atom": 0.59, "mean_states_per_eV_per_atom_in_ranges_from_the_fermi_level": {"−1.5 to 0 eV": 1.74, "−0.3 to 0 eV": 0.74, "0 to 0.3 eV": 0.54, "0 to 1.5 eV": 0.33}, "shares_at_the_fermi_level_percent": {"Ni 3d": 79, "C 2p": 11, "the rest": 11}, "states_at_the_fermi_level_per_eV_per_atom_of_its_element": {"Ni 3d": 0.62, "C 2p": 0.25}}, "structure": {"cell": {"a": 4.538, "c": 4.285}, "sites": [["Ni", "6g", 0.324, 0, 0], ["C", "2c", "1/3", "2/3", 0.25]], "relaxed_in": "r²SCAN", "starting_structure": "a guess, made by putting other elements into another crystal's structure, and relaxing or resizing it with learned potentials"}, "ground_state": {"method": "r²SCAN", "program": "our DFT code", "energy_above_hull_meV_per_atom": 78, "magnetic_order": "none"}, "notes_on_the_results": {"notes": ["Within 1.5 eV of the Fermi level the density of states, per eV and atom and averaged over about 0.1 eV, is highest (2.87) at −1.30 eV. It stays above half of that from −1.73 to −0.58 eV, which reaches beyond those 1.5 eV. Within 1.5 eV of the Fermi level it is lowest (0.18) at +1.40 eV."]}, "run_times": {"this_property": ["Our DFT code, r²SCAN single point with density of states (8 atoms, 648 k-points, 4,335-point k-mesh for the density of states): 64 s on 4 vCPUs (AMD EPYC)."]}}